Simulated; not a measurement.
{"formula": "Fr6SnBr8", "space_group": "R-3", "property": "relaxed structure and formation energy", "method": {"name": "r²SCAN+rVV10", "program": "dft", "known_error": "On compounds with a large volume per atom in our tests, it missed measured formation enthalpies by 0.06 eV per atom and volumes by 1.7% on average."}, "notes": ["A learned potential took the relaxation's first steps, and DFT finished it. No distortion of lower symmetry was looked for, except any that an order of spins or orbitals brings, so the crystal may be unstable against one.", "The values with spin–orbit coupling rest on a further run, with no atom moved. All the others leave it out.", "The hull is built from a list of measured and predicted phases of these elements, in the same method. Most of those were relaxed by a learned potential and then loosely by DFT, which in a few left the potential's cell as it was.", "A label such as Br1 counts that element's sites, in the structure's order.", "Our list of phases has no other structure of this formula, so none was compared.", "Nearly all the compounds of Fr from which the hull is built are copies of like elements' compounds, so a missing competing phase is likelier than usual.", "Francium has no stable isotope, so this crystal is radioactive.", "The gap of a halide in r²SCAN+rVV10 is typically 25 to 35% too narrow, by our tests."], "structure": {"cell": {"a": 10.499, "c": 21.114}, "sites": [["Fr", "18f", 0.0181, 0.4092, 0.9169], ["Sn", "3a", 0, 0, 0], ["Br", "6c", 0, 0, 0.3455], ["Br", "18f", 0.0084, 0.2413, 0.0794]], "relaxed_in": "r²SCAN+rVV10", "before_relaxation": {"source": "a guess, made by putting other elements into another crystal's structure, with its cell estimated from like compounds, by learned potentials and a fit to DFT's volumes", "space_group": "R-3", "cell": {"a": 10.682, "c": 21.363}, "sites": [["Fr", "18f", 0.0131, 0.4027, 0.9184], ["Sn", "3a", 0, 0, 0], ["Br", "6c", 0, 0, 0.3396], ["Br", "18f", 0.0065, 0.2417, 0.0805]]}}, "values": {"formation_energy_eV_per_atom": -1.734, "energy_above_hull_meV_per_atom": 41, "band_gap_eV": 3.7, "gap_is_direct": false, "least_direct_gap_eV": 3.73, "density_g_per_cm3": 5.18, "volume_Å3_per_atom": 44.79, "magnetic_order": "none", "formation_energy_with_spin_orbit_eV_per_atom": -1.731, "band_gap_with_spin_orbit_eV": 3.62, "least_direct_gap_with_spin_orbit_eV": 3.63, "dimensions_of_bonding": 3, "is_polar": false, "nearest_neighbours_Å": {"Sn–Br": 3.0, "Fr–Br": 3.64}, "neighbours": {"Fr": "7 Br at 3.64 to 3.84 Å", "Sn": "6 Br at 3.00 Å [SnBr₆ octahedron]", "Br1": "6 Fr (3 at 3.65 and 3 at 3.68 Å)", "Br2": "1 Sn at 3.00 Å and 5 Fr at 3.64 to 3.84 Å"}, "lowest_mixture_of_other_formulas": [{"formula": "FrBr", "space_group": "Pm-3m", "share_of_atoms": 0.667, "formation_energy_eV_per_atom": -1.992, "structure_is_by_analogy": true}, {"formula": "FrSnBr3", "space_group": "Pm-3m", "share_of_atoms": 0.333, "formation_energy_eV_per_atom": -1.34, "structure_is_by_analogy": true}], "energy_above_that_mixture_meV_per_atom": 41}, "notes_on_the_results": {"notes": ["The formation energy is relative to bcc Fr (a calculated form, as the solid has never been made), grey Sn and solid Br₂.", "The relaxed crystal is itself among the listed phases, one built by analogy with a form of Cs₆SnBr₈.", "No moments survive from a start with parallel spins.", "The band gap is indirect, from the zone-boundary point k = (0, 0, 1.5) to a point near k = (0, 0, 0.4). The least direct gap lies at a point near k = (0, 0, 0.6). Here k is in the reciprocal axes of the conventional cell."]}, "run_times": {"relaxation_and_ground_state": ["The learned potential PET-MAD, first guess at the structure, which DFT may not use (15 atoms): 22 s on 4 vCPUs (Intel Xeon).", "r²SCAN+rVV10 single point (15 atoms, 3×3×3 k-mesh, spin-polarised): 29 s on 16 vCPUs (Intel Xeon).", "r²SCAN+rVV10 single point (15 atoms, 16 k-points): 31 s on 4 vCPUs (Intel Xeon).", "r²SCAN+rVV10 relaxation, 2 runs (15 atoms): 41 s (4×4×4 k-mesh, 2 steps) and 68 s (3×3×3 k-mesh, 6 steps) on 16 vCPUs.", "r²SCAN+rVV10 single point with band energies, 2 runs (15 atoms, 3×3×3 k-mesh): 20 s (bands at 20 k-points) and 21 s (bands at 28 k-points) on 16 vCPUs (Intel Xeon).", "r²SCAN+rVV10+SOC single point with band energies (15 atoms, 16 k-points, bands at 11 k-points): 2.1 min on 16 vCPUs (Intel Xeon).", "Together these used 86 vCPU-minutes."]}}